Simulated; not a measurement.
{"formula": "Sr2Pt2Ge", "space_group": "Fdd2", "property": "Bader charges", "method": {"name": "r²SCAN, with Bader's analysis of the density", "program": "our DFT code", "known_error": "In our tests on over 100 crystals, our DFT code's and VASP's mean charges of an element differed by 0.01 e in the median, and by about 0.3 e at most, in perchlorates, where our DFT code's match a calculation with all the electrons."}, "notes": ["A Bader charge is not an oxidation state: in a salt it's usually smaller, and in an alloy it also counts how the atoms share the space.", "Our own script averages the atoms' charges, and gives any maximum of the density on a bond between two like atoms of a non-metal or metalloid to those atoms.", "Electrons between the atoms, as in an electride, count as an atom's unless the density has a maximum there.", "The values leave out spin–orbit coupling."], "structure": {"cell": {"a": 10.074, "b": 15.968, "c": 5.889}, "sites": [["Sr", "16b", 0.0831, 0.203, 0], ["Pt", "16b", 0.0913, 0.1269, 0.4989], ["Ge", "8a", 0, 0, 0.2857]], "relaxed_in": "r²SCAN", "starting_structure": "a guess, made by putting other elements into another crystal's structure, and relaxing or resizing it with learned potentials"}, "values": {"mean_charges_e": {"Sr": 1.36, "Pt": -1.25, "Ge": -0.23}, "mean_basin_volumes_Å3": {"Sr": 19.2, "Pt": 28.4, "Ge": 23.2}}, "ground_state": {"method": "r²SCAN", "program": "our DFT code", "energy_above_hull_meV_per_atom": 18, "magnetic_order": "none"}, "run_times": {"this_property": ["Our DFT code, r²SCAN single point with Bader charges (10 atoms, 448 k-points): 43 s on 4 vCPUs (AMD EPYC)."]}}